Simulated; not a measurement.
{"title": "Diffusion of Ni through Ta₂C, as an interstitial", "series": ["Guests in Ta₂C, between the sites", "Ni in conducting carbides, between the sites"], "method": "Plane-wave PAW DFT in our DFT code, in a neutral periodic cell of the ideal crystal, of fixed size, at 0 K, with no zero-point energy or spin–orbit coupling. The learned potential PET-OMat-S 1.0 proposed starting structures, and gives none of the values. r²SCAN relaxed them with quicker settings: a 2×2×2 k-mesh, a smearing of 0.2 eV, coarser grids, larger cores for a host's late metals, and plane waves that fade out around 390 eV. r²SCAN's energies are single points at those structures, on a 6×6×6 mesh (interpolated from a coarser one) with that cutoff at 510 eV and a search for lower electronic and magnetic states, and are extrapolated from a smearing of 0.1 eV to none. PBEsol, RPBE and optB86b-vdW gave single points on the coarse mesh, with spin only where r²SCAN has moments and with those structures stretched to each one's own lattice, and take r²SCAN's correction for the mesh. HSE06 did likewise at r²SCAN's lattice, for r²SCAN's lowest form and highest saddle alone, though a hybrid on so coarse a mesh is unreliable in a conductor. Tantalum has 13 valence electrons.", "search": "The potential found 13 forms and tried 110 paths between them. r²SCAN then made 18 relaxations, screened the saddles that could matter by single points, and made 5 climbing-image elastic bands, from bent starts. No saddle's vibrations were calculated. The search lets the guest push out a host atom that stays near, but adds no other defect to the ideal crystal. This is diffusion through the perfect lattice, while in a real film grain boundaries are often much faster.", "definitions": "The migration barrier is the highest saddle of the lowest path found on which the guest can travel without end, over the defect's lowest form. The highest saddle over the guest's own element is the solution energy plus the barrier. The guest comes from face-centred cubic Ni, whose atoms' moments, in μB, are 0.7 in r²SCAN, 0.6 in PBEsol, 0.7 in RPBE and 0.6 in optB86b-vdW. The host's formation energy takes its carbon from diamond. A relaxation volume is by how much the defect would swell the crystal at a fixed shape (which the bulk modulus also assumes), and directions are on the conventional cell's three axes.", "known_errors": "Interstitials' barriers in compounds haven't been checked against measurements. In tests, a final mesh 1.6 times as dense moved 9 barriers by 0.01 eV on average (0.4% of their size, and 0.03 eV at most), and 21 vacancies' formation energies by 0.03 eV on average (1.4% of their size, and 0.13 eV at most). Cells of twice the size moved 14 barriers by 0.09 eV on average (3.0% of their size, and 0.39 eV at most), and 12 vacancies' formation energies by 0.07 eV on average (2.3% of their size, and 0.29 eV at most). VASP in our DFT code's place moved 7 barriers by 0.01 eV on average (0.3% of their size, and 0.02 eV at most), and 4 vacancies' formation energies by 0.01 eV on average (0.3% of their size, and 0.02 eV at most). The search can miss a lower path or form. Of 53 routes that a test searched again, twice as hard and with other potentials, 4 ended with a saddle or a resting form over 0.1 eV lower, and 2 with one that much higher, by up to 23% of the barrier. ", "host": {"name": "Ta₂C", "structure": "anti-CdI₂ type", "space_group": "P-3m1 (164)", "r²SCAN lattice constants, Å": [3.11, 3.11, 4.942], "r²SCAN bulk modulus, GPa": 270, "supercell": "108 sites, at least 11.85 Å from their images", "formation energy, eV per atom": {"r²SCAN": -0.73, "PBEsol": -0.67, "RPBE": -0.66, "optB86b-vdW": -0.66}, "r²SCAN mean Bader charges, e": {"Ta": 1.0, "C": -2.01}, "r²SCAN chemical potentials, in eV from the pure elements'": {"Ta-rich": {"Ta": 0.0, "C": -2.19}, "C-rich": {"Ta": -1.1, "C": 0.0}}}, "values": {"migration barrier, eV": {"r²SCAN": 2.67, "PBEsol": 2.79, "RPBE": 2.66, "optB86b-vdW": 2.68, "HSE06": 2.78}, "solution energy, eV": {"r²SCAN": 3.65, "PBEsol": 3.41, "RPBE": 3.52, "optB86b-vdW": 3.43}, "highest saddle over the guest's own element, eV": {"r²SCAN": 6.32, "PBEsol": 6.2, "RPBE": 6.18, "optB86b-vdW": 6.11}, "directions": "That barrier is for travel within the (0 0 1) plane or any equivalent.", "migration barrier in all three dimensions (an upper bound), eV": {"r²SCAN": 4.03, "PBEsol": 4.08, "RPBE": 3.95, "optB86b-vdW": 4.0}, "agreement": "r²SCAN, PBEsol, RPBE and optB86b-vdW put the migration barrier from 2.66 to 2.79 eV, a spread of 5% of r²SCAN's value."}, "rates": {"about": "Each is log₁₀ of a rate in s⁻¹, as ν exp(−E/kT) with that functional's energy. ν is 6.7 THz, the frequency in a sine-shaped well of the limiting hop's r²SCAN height, length and mass. That leaves out the entropy and the number of equivalent hops, which can add two or more decades, and an error of 0.1 eV is 0.75 decades at 400 °C.", "one interstitial's passages over the highest saddle": {"100 °C": {"r²SCAN": -23.2, "PBEsol": -24.8, "RPBE": -23.1, "optB86b-vdW": -23.4}, "400 °C": {"r²SCAN": -7.1, "PBEsol": -8.0, "RPBE": -7.1, "optB86b-vdW": -7.2}, "800 °C": {"r²SCAN": 0.3, "PBEsol": -0.3, "RPBE": 0.3, "optB86b-vdW": 0.2}}}, "the lowest form, in r²SCAN": {"form": "The guest lies off the sites, 2.06 Å from the nearest.", "guest's nearest atoms' distances, Å": {"Ta": [2.26, 2.26, 2.3, 2.34, 2.39, 2.39], "C": [2.51, 2.56]}, "guest's Bader charge, e": -1.58, "guest's Bader volume, Å³": 14.1, "guest's moment, μB": 0.0, "relaxation volume, Å³": 14.0, "atoms around the guest (x y z from it, Å)": "Ta 0.06 1.79 -1.38; Ta -1.65 0.81 1.33; Ta 1.72 0.79 1.30; Ta -1.58 -1.11 -1.32; Ta 1.67 -1.10 -1.31; Ta 0.05 -2.03 1.26; C 0.04 -0.15 2.50; C 0.05 -0.14 -2.55"}, "the highest saddle, in r²SCAN": {"on a hop in which": "the guest moves 2.21 Å", "guest's nearest atoms' distances, Å": {"C": [1.87], "Ta": [2.11, 2.11]}, "guest's Bader charge, e": -0.71, "guest's Bader volume, Å³": 11.7, "guest's moment, μB": 0.0, "relaxation volume, Å³": 16.1, "atoms around the guest (x y z from it, Å)": "C -1.09 -0.62 -1.39; Ta 0.76 -1.96 0.14; Ta -1.31 1.64 0.14; Ta 2.12 1.23 0.01; C 2.08 -0.64 -1.22; C 0.49 2.13 -1.22; Ta 0.54 0.32 2.48; Ta 0.52 0.30 -2.50; Ta -2.52 -1.45 -0.04"}, "path": {"about": "Energies here are r²SCAN's with the quicker settings, over form A, which is the lowest with the final ones. These hops can be repeated without end, and each round advances the guest by 1.56 Å along [1 0 0] on average.", "forms": {"A": {"energy, eV": 0.0, "form": "The guest lies off the sites, 2.06 Å from the nearest."}, "B": {"energy, eV": 2.36, "form": "The guest lies off the sites, 1.8 Å from the nearest."}}, "hops": [{"from": "A", "to": "B", "in which": "the guest moves 2.21 Å", "top, eV": 2.68}, {"from": "B", "to": "A", "in which": "the guest moves 2.21 Å", "top, eV": 2.68}]}, "run_times": ["r²SCAN relaxation of the perfect supercell, in our DFT code (108 atoms): 64 s on 16 vCPUs (AMD EPYC).", "r²SCAN single points at the full cutoff, on the fine mesh with a search for lower electronic states, and on the coarse mesh, in our DFT code, 4 runs (108 to 109 atoms): 461 to 469 s each on 32 vCPUs (AMD EPYC).", "single points in PBEsol, RPBE, optB86b-vdW, in our DFT code, 2 runs (108 to 109 atoms): 169 to 360 s each on 8 vCPUs (AMD EPYC).", "relaxations of a reference crystal or molecule in each functional, in our DFT code, 8 runs (1 to 8 atoms): 5 to 44 s each on 8 vCPUs (AMD EPYC).", "a search for forms and paths with the learned potential PET-OMat-S 1.0, which only proposes structures (109 atoms): 1,154 s on 8 vCPUs (AMD EPYC).", "a stretch of the search for the lowest path, which is many r²SCAN relaxations and elastic bands, in our DFT code, 2 runs (109 atoms): 989 to 3,230 s each on 16 vCPUs (AMD EPYC, Intel Xeon).", "single points in HSE06, in our DFT code (109 atoms): 54 s on one H200."]}